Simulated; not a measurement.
{"formula": "NaAt", "space_group": "Fm-3m", "property": "Bader charges", "method": {"name": "r²SCAN+rVV10, with Bader's analysis of the density", "program": "our DFT code", "known_error": "In our tests on over 100 crystals, our DFT code's and VASP's mean charges of an element differed by 0.01 e in the median, and by about 0.3 e at most, in perchlorates, where our DFT code's match a calculation with all the electrons."}, "notes": ["A Bader charge is not an oxidation state: in a salt it's usually smaller, and in an alloy it also counts how the atoms share the space.", "Our own script averages the atoms' charges, and gives any maximum of the density on a bond between two like atoms of a non-metal or metalloid to those atoms.", "The values leave out spin–orbit coupling.", "The remaining notes are on the crystal's structure and ground state.", "Nearly all the compounds of At from which the hull is built are copies of like elements' compounds, so a missing competing phase is likelier than usual.", "Spin–orbit coupling, left out unless a result names it, is strong in At. In our r²SCAN tests it raised four astatides' formation energies by 0.2 eV per At atom, lowered KAtF₄'s by as much, and narrowed the astatides' gaps by up to 0.9 eV.", "The gap in r²SCAN+rVV10 is typically 20 to 30% too narrow, by our tests.", "With spin–orbit coupling a gap in r²SCAN+rVV10 is usually too narrow, so it needn't be nearer the real one than the gap without."], "values": {"mean_charges_e": {"Na": 0.86, "At": -0.86}, "mean_basin_volumes_Å3": {"Na": 10.5, "At": 60.9}}, "structure": {"cell": {"a": 6.586}, "sites": [["Na", "4a", 0, 0, 0], ["At", "4b", 0.5, 0.5, 0.5]], "relaxed_in": "r²SCAN+rVV10", "starting_structure": "a guess, made by putting other elements into another crystal's structure, with its cell estimated from like compounds, by learned potentials and a fit to DFT's volumes"}, "ground_state": {"method": "r²SCAN+rVV10", "program": "our DFT code", "energy_above_hull_meV_per_atom": 0, "magnetic_order": "none"}, "run_times": {"this_property": ["Our DFT code, r²SCAN+rVV10 single point with Bader charges (2 atoms, 8×8×8 k-mesh): 8 s on 4 vCPUs (Intel Xeon)."]}}